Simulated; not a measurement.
{"material": "P-3m1 PtTe₂(0001) on P4₂/mnm MgF₂(101)", "family": "metals on semiconductors and insulators", "design": {"substrate": "MgF2", "film": "PtTe2", "fit": 1}, "method": "One abrupt interface between two stoichiometric slabs in vacuum, at 0 K, with the film strained to the substrate. Indices are on the axes of each space group's standard setting. Each crystal was relaxed beforehand in r²SCAN+rVV10 in VASP. The learned potential PET-MAD ranked its faces and endings, and with D3 chose the arrangement, and but for magnetic metals and some other magnets set the film's thinning and inner displacements and each slab's far face, which DFT holds as they are. r²SCAN+rVV10 in our DFT code (PAW, 480 eV, dipole correction) relaxed up to 6 Å on each side of the interface, and the same atoms of each slab alone, for up to three pairs of endings. The values are those of the pair with the highest work of separation less the cost of its two cuts, which is the potential's less what the bare slabs gain in DFT. Band edges are those of the unstrained bulk crystals in HSE06, plus any spin–orbit shift from r²SCAN in VASP, lined up by the atoms' potentials in each slab's middle, and followed to the interface along any field there.", "check_against_measurements": {"summary": "The barriers were compared with published measurements on 249 pairs, whatever face was measured and with a pair's two barriers related by its measured gap, and were 0.45 eV off for electrons and 0.53 for holes (root mean square), with the largest misses on wide gaps. Their differences between two substrates under one metal beat predicting none, though for electrons only narrowly without the gaps of over 5 eV, but those between two metals on one substrate didn't: they were 0.44 eV off against 0.38, though 70% of those measured at 0.2 eV or more had the right sign. The works were compared with those of 62 pairs, mostly from liquid drops on ceramics or glass and then raised by 28% (the median by which the solid metals' calculated surface energies exceed their liquids' measured surface tensions), and were 0.76 J/m² too high on average, most of all on nitrides, SiC and diamond, and their differences were worse than predicting none (1.04 against 0.54 J/m²). The dipole is unchecked. Where two metals' barriers were calculated to differ by 0.65 eV or more, the measured difference was typically a third of that, so a ranking of metals is the calculation's, and may not hold in real contacts. The 25 electron barriers that were calculated at 0.6 eV or less, with 1.5 eV or more for holes, were 0.5 eV too low on average. About a fifth of the library was added after this comparison: most of its magnets, ordered alloys and semimetals, every crystal of over 24 atoms, and those with Pr, Nd or a noble gas. Eleven electron barriers with those metals, seven of them Cr's, were then 0.77 eV off, or 0.43 without Cr on BN, which was 2.2 eV too low. Three more were stopped unfinished.", "properties": {"electron barrier": {"bar": "missed, with an error in a change of substrate of 0.63 eV, against a bar of 0.40 and 1.31 for predicting no change", "least_change_taken_as_resolved": "0.65 eV"}, "hole barrier": {"bar": "missed, with an error in a change of substrate of 0.80 eV, against a bar of 0.40 and 1.71 for predicting no change", "least_change_taken_as_resolved": "0.8 eV"}}, "failed": {"a barrier's change between two metals on one substrate": "an error of 0.44 eV, against a bar of 0.40 and 0.38 for predicting no change", "work of separation": "an error in a change of 1.04 J/m², against a bar of 0.45 and 0.54 for predicting no change"}}, "known_limit": "Against measurements of liquid metals on crystals with a gap, this method's works of separation did worse than predicting no change. They are those of ideal, clean faces, and can be many times the measured ones, above all on diamond, SiC and nitrides.", "warnings": ["Nothing tests how far the two crystals would react in time, or whether this interface could be grown. Other faces, endings or oxygen contents can give very different values."], "substrate": {"formula": "MgF2", "space_group": "P4_2/mnm", "lattice_lengths_A": [4.586, 4.586, 3.027], "face": "(101)", "cells_in_the_ending": 1, "outer_planes_before_relaxing": "F₂, Mg₂ at 0.8 Å, F₂ at 1.5 Å, F₂ at 2.5 Å", "on_the_relaxed_bare_face": "each element's outermost atom lies at a depth of 0.0 Å for F and 0.8 Å for Mg", "hse06_gap_eV": 9.63, "r2scan_rvv10_gap_without_spin_orbit_coupling_eV": 8.14, "spin_orbit_coupling_included": false, "bare_ionisation_energy_eV": 10.64, "bare_electron_affinity_eV": 1.01}, "film": {"formula": "PtTe2", "space_group": "P-3m1", "lattice_lengths_A": [4.042, 4.042, 5.304], "face": "(0001)", "cells_in_the_ending": 1, "outer_planes_before_relaxing": "Te, Pt at 1.4 Å, Te at 2.7 Å", "on_the_relaxed_bare_face": "each element's outermost atom lies at a depth of 0.0 Å for Te and 1.4 Å for Pt", "note": "The lattice lengths are the unstrained crystal's, and the bare levels the strained film's.", "bare_work_function_eV": 4.5}, "fit": "7 cells of PtTe₂(0001) on 4 of MgF₂(101), with [41-50] along [1-2-1], in 100.8 Å² and 255 atoms; the film is strained by +2.8% and −1.0% in the plane and −1.1% along its normal", "values": {"electron_barrier_eV": 3.79, "hole_barrier_eV": 5.84, "work_of_separation_J_per_m2": 0.26, "shortest_distance_across_A": 3.04, "interface_dipole_eV": -0.29}, "standard_errors": {}, "definitions": {"electron_barrier_eV": "The substrate's conduction edge less the Fermi level.", "hole_barrier_eV": "The Fermi level less the substrate's valence edge.", "work_of_separation_J_per_m2": "The energy to part the interface into two relaxed slabs, with the film still strained.", "shortest_distance_across_A": "The shortest distance between an atom of the substrate and one of the film.", "interface_dipole_eV": "How far joining raises the film's levels against the substrate's, from where a common vacuum level puts them."}, "search": ["the learned potential PET-MAD, with D3's dispersion, relaxed 32 placings, and has a work of separation of 0.26 J/m² for this one", "MgF₂ ends, before relaxing and in one cell of its face, in F₂, Mg₂ at 0.8 Å, F₂ at 1.5 Å, F₂ at 2.5 Å", "PtTe₂ ends, before relaxing and in one cell of its face, in Te, Pt at 1.4 Å, Te at 2.7 Å"], "other_endings": [], "bonding": "shortest distance across 3.04 Å (Te–F, the film's atom first); contacts within 1.17 times their covalent radii and 0.7 Å of both atoms' shortest: none", "structure": {"cell_A": [[9.173, 5.495, 0.0], [-9.173, 5.495, 0.0], [0.0, 0.0, 50.4]], "symbols": "F F Mg Mg F F F F Mg Mg F F F F Mg Mg F F F F Mg Mg F F F F Mg Mg F F F F Mg Mg F F F F Mg Mg F F F F Mg Mg F F F F Mg Mg F F F F Mg Mg F F F F Mg Mg F F F F Mg Mg F F F F Mg Mg F F F F Mg Mg F F F F Mg Mg F F F F Mg Mg F F F F Mg Mg F F F F Mg Mg F F F F Mg Mg F F F F Mg Mg F F F F Mg Mg F F F F Mg Mg F F F F Mg Mg F F F F Mg Mg F F F F Mg Mg F F F F Mg Mg F F F F Mg Mg F F F F Mg Mg F F F F Mg Mg F F F F Mg Mg F F F F Mg Mg F F F F Mg Mg F F Te Pt Te Te Pt Te Te Pt Te Te Pt Te Te Pt Te Te Pt Te Te Pt Te Te Pt Te Te Pt Te Te Pt Te Te Pt Te Te Pt Te Te Pt Te Te Pt Te Te Pt Te Te Pt Te Te Pt Te Te Pt Te Te Pt Te Te Pt Te Te Pt Te", "substrate_atoms": 192, "positions_from_the_learned_potential_A": [[5.97, 5.0, 7.57], [-3.68, 7.75, 7.58], [-4.46, 6.22, 8.36], [-2.42, 8.97, 8.36], [-1.4, 7.33, 9.03], [-0.9, 10.08, 9.03], [-3.2, 8.84, 10.15], [-3.68, 6.09, 10.15], [4.57, 4.5, 10.86], [-2.27, 7.24, 10.86], [-1.4, 5.65, 11.63], [-0.9, 8.4, 11.63], [-3.2, 7.18, 12.64], [5.49, 4.43, 12.64], [4.59, 2.84, 13.4], [-2.29, 5.59, 13.4], [-1.39, 9.49, 14.17], [-0.9, 6.75, 14.17], [-3.2, 5.51, 15.16], [-3.68, 8.26, 15.16], [-4.59, 6.67, 15.93], [-2.29, 9.42, 15.93], [-1.39, 7.83, 16.69], [8.27, 5.08, 16.69], [5.97, 3.84, 17.69], [-3.68, 6.59, 17.69], [4.59, 5.0, 18.46], [-2.29, 7.75, 18.46], [-1.39, 6.16, 19.22], [-0.9, 8.91, 19.22], [-3.2, 7.67, 20.22], [5.49, 4.92, 20.22], [4.59, 3.33, 20.98], [-2.29, 6.08, 20.98], [-1.41, 9.98, 21.75], [-0.89, 7.23, 21.76], [-3.17, 6.03, 22.77], [-3.7, 8.77, 22.77], [-4.56, 7.17, 23.51], [6.85, 4.42, 23.52], [-1.4, 8.31, 24.24], [-0.88, 5.56, 24.25], [5.99, 4.34, 25.39], [-3.71, 7.1, 25.37], [-4.69, 5.44, 25.98], [-2.15, 8.19, 26.02], [-1.4, 6.62, 26.8], [-0.87, 9.4, 26.79], [1.38, 5.0, 7.57], [0.91, 2.26, 7.58], [0.13, 0.72, 8.36], [2.16, 3.47, 8.36], [-5.99, 7.33, 9.03], [3.69, 4.58, 9.03], [1.39, 3.35, 10.15], [0.9, 0.6, 10.15], [-0.02, 4.5, 10.86], [2.31, 1.75, 10.86], [-5.98, 5.65, 11.63], [3.69, 2.9, 11.63], [1.39, 1.68, 12.64], [0.9, 4.43, 12.64], [-0.0, 2.84, 13.4], [-6.88, 5.59, 13.4], [3.2, 4.0, 14.17], [-5.49, 6.75, 14.17], [-7.78, 5.51, 15.16], [0.9, 2.76, 15.16], [-0.0, 1.17, 15.93], [2.29, 3.92, 15.93], [3.2, 2.33, 16.69], [3.68, 5.08, 16.69], [1.39, 3.84, 17.69], [0.9, 1.1, 17.69], [0.0, 5.0, 18.46], [2.29, 2.25, 18.46], [-5.97, 6.16, 19.22], [3.68, 3.41, 19.22], [1.39, 2.18, 20.22], [0.9, 4.92, 20.22], [0.0, 3.33, 20.98], [-6.88, 6.08, 20.98], [3.19, 4.49, 21.75], [-5.48, 7.23, 21.75], [-7.76, 6.03, 22.77], [0.89, 3.28, 22.77], [0.01, 1.67, 23.51], [2.28, 4.43, 23.52], [3.19, 2.82, 24.23], [-5.47, 5.56, 24.21], [1.41, 4.34, 25.36], [0.86, 1.61, 25.37], [9.05, 5.46, 26.0], [2.41, 2.7, 25.99], [-6.03, 6.6, 26.72], [3.66, 3.88, 26.84], [-7.79, 5.0, 7.57], [0.91, 7.75, 7.58], [0.13, 6.22, 8.36], [2.16, 8.97, 8.36], [3.19, 7.33, 9.03], [-5.48, 4.58, 9.03], [1.39, 8.84, 10.15], [0.9, 6.09, 10.15], [-0.02, 9.99, 10.86], [2.31, 7.24, 10.86], [3.19, 5.65, 11.63], [3.69, 8.4, 11.63], [1.39, 7.18, 12.64], [0.9, 9.92, 12.64], [0.0, 8.34, 13.4], [2.29, 5.59, 13.4], [-5.97, 4.0, 14.17], [3.68, 6.75, 14.17], [1.39, 5.51, 15.16], [0.9, 8.26, 15.16], [0.0, 6.67, 15.93], [2.29, 9.42, 15.93], [3.2, 7.83, 16.69], [-5.49, 5.08, 16.69], [1.39, 9.34, 17.69], [0.9, 6.59, 17.69], [0.0, 10.5, 18.46], [2.29, 7.75, 18.46], [3.2, 6.16, 19.22], [-5.49, 3.41, 19.22], [1.39, 7.67, 20.22], [0.9, 10.42, 20.22], [0.0, 8.83, 20.98], [2.29, 6.08, 20.98], [-6.0, 4.48, 21.74], [3.7, 7.23, 21.76], [1.41, 6.03, 22.77], [0.88, 8.77, 22.77], [0.02, 7.16, 23.53], [-6.9, 4.42, 23.51], [3.17, 8.31, 24.24], [3.69, 5.56, 24.27], [1.43, 9.86, 25.37], [0.88, 7.1, 25.38], [-0.1, 5.43, 26.04], [2.41, 8.21, 26.03], [3.15, 6.65, 26.82], [-5.41, 3.88, 26.77], [-3.21, 5.0, 7.57], [-3.68, 2.26, 7.58], [4.72, 6.22, 8.36], [-2.42, 3.47, 8.36], [-1.4, 1.84, 9.03], [-0.9, 4.58, 9.03], [-3.2, 3.35, 10.15], [5.49, 6.09, 10.15], [-4.61, 4.5, 10.86], [-2.27, 1.75, 10.86], [7.78, 5.65, 11.63], [-0.9, 2.9, 11.63], [5.97, 7.18, 12.64], [-3.68, 4.43, 12.64], [-4.59, 2.84, 13.4], [6.88, 5.59, 13.4], [-1.39, 4.0, 14.17], [-0.9, 1.25, 14.17], [5.97, 5.51, 15.16], [-3.68, 2.76, 15.16], [4.59, 6.67, 15.93], [-2.29, 3.92, 15.93], [-1.39, 2.33, 16.69], [-0.9, 5.08, 16.69], [-3.2, 3.84, 17.69], [5.49, 6.59, 17.69], [-4.59, 5.0, 18.46], [-2.29, 2.25, 18.46], [7.78, 6.16, 19.22], [-0.9, 3.41, 19.22], [-3.2, 2.18, 20.22], [-3.68, 4.92, 20.22], [-4.59, 3.33, 20.98], [6.88, 6.08, 20.98], [-1.4, 4.48, 21.75], [-0.89, 1.74, 21.75], [5.99, 6.03, 22.77], [-3.7, 3.28, 22.77], [4.59, 7.16, 23.53], [-2.3, 4.42, 23.51], [-1.4, 2.81, 24.23], [8.28, 5.56, 24.22], [-3.15, 4.36, 25.35], [5.44, 7.11, 25.38], [4.46, 5.45, 26.07], [-2.2, 2.71, 26.0], [-1.47, 1.13, 26.74], [-0.89, 3.87, 26.82], [-0.89, 3.7, 42.83], [1.3, 2.9, 41.46], [0.88, 5.23, 40.12], [-0.83, 3.58, 37.5], [1.36, 2.78, 36.15], [0.94, 5.13, 34.8], [-0.78, 3.47, 32.17], [1.43, 2.68, 30.85], [0.99, 5.02, 29.47], [-4.83, 2.92, 42.83], [-2.63, 2.11, 41.46], [-3.05, 4.45, 40.12], [4.41, 8.29, 37.5], [-2.57, 2.0, 36.15], [-2.99, 4.34, 34.8], [4.47, 8.17, 32.16], [-2.5, 1.89, 30.8], [-2.94, 4.23, 29.46], [-3.51, 6.84, 42.83], [-1.32, 6.04, 41.46], [-1.74, 8.37, 40.12], [-3.45, 6.72, 37.5], [-1.26, 5.92, 36.15], [-1.68, 8.27, 34.8], [-3.4, 6.6, 32.19], [-1.21, 5.81, 30.83], [-1.64, 8.16, 29.55], [0.42, 7.63, 42.83], [2.61, 6.82, 41.46], [2.19, 9.16, 40.12], [0.48, 7.51, 37.5], [2.68, 6.71, 36.15], [2.25, 9.05, 34.8], [0.53, 7.38, 32.19], [2.73, 6.59, 30.83], [2.27, 8.92, 29.5], [-7.45, 6.06, 42.83], [-5.25, 5.25, 41.46], [-5.67, 7.59, 40.12], [-7.38, 5.94, 37.5], [-5.19, 5.14, 36.15], [-5.61, 7.48, 34.8], [-7.31, 5.84, 32.19], [-5.13, 5.02, 30.83], [-5.51, 7.39, 29.55], [3.04, 4.49, 42.83], [5.24, 3.68, 41.46], [4.81, 6.02, 40.12], [3.1, 4.37, 37.5], [5.3, 3.57, 36.15], [4.87, 5.91, 34.8], [3.14, 4.28, 32.22], [5.36, 3.47, 30.91], [4.94, 5.76, 29.49], [6.97, 5.27, 42.83], [-0.01, 9.96, 41.46], [-0.43, 1.31, 40.12], [7.04, 5.15, 37.5], [0.05, 9.85, 36.15], [-0.37, 1.2, 34.8], [7.09, 5.08, 32.22], [0.11, 9.74, 30.89], [-0.26, 1.06, 29.52]], "relaxed_positions_A": [[5.97, 5.0, 7.57], [-3.68, 7.75, 7.58], [-4.46, 6.22, 8.36], [-2.42, 8.97, 8.36], [-1.4, 7.33, 9.03], [-0.9, 10.08, 9.03], [-3.2, 8.84, 10.15], [-3.68, 6.09, 10.15], [4.57, 4.5, 10.86], [-2.27, 7.24, 10.86], [-1.4, 5.65, 11.63], [-0.9, 8.4, 11.63], [-3.2, 7.18, 12.64], [5.49, 4.43, 12.64], [4.59, 2.84, 13.4], [-2.29, 5.59, 13.4], [-1.39, 9.49, 14.17], [-0.9, 6.75, 14.17], [-3.2, 5.51, 15.16], [-3.68, 8.26, 15.16], [-4.59, 6.67, 15.93], [-2.29, 9.42, 15.93], [-1.39, 7.83, 16.69], [8.27, 5.08, 16.69], [5.97, 3.84, 17.69], [-3.68, 6.59, 17.69], [4.59, 5.0, 18.46], [-2.29, 7.75, 18.46], [-1.39, 6.16, 19.22], [-0.9, 8.91, 19.22], [-3.2, 7.67, 20.22], [5.49, 4.92, 20.22], [4.59, 3.33, 20.98], [-2.29, 6.08, 20.98], [-1.41, 9.97, 21.75], [-0.88, 7.22, 21.75], [-3.17, 6.03, 22.77], [-3.7, 8.77, 22.77], [-4.56, 7.17, 23.53], [6.85, 4.42, 23.54], [-1.42, 8.29, 24.23], [-0.87, 5.54, 24.24], [5.99, 4.33, 25.38], [-3.71, 7.09, 25.37], [-4.69, 5.43, 26.0], [-2.17, 8.18, 26.03], [-1.42, 6.6, 26.78], [-0.86, 9.37, 26.77], [1.38, 5.0, 7.57], [0.91, 2.26, 7.58], [0.13, 0.72, 8.36], [2.16, 3.47, 8.36], [-5.99, 7.33, 9.03], [3.69, 4.58, 9.03], [1.39, 3.35, 10.15], [0.9, 0.6, 10.15], [-0.02, 4.5, 10.86], [2.31, 1.75, 10.86], [-5.98, 5.65, 11.63], [3.69, 2.9, 11.63], [1.39, 1.68, 12.64], [0.9, 4.43, 12.64], [0.0, 2.84, 13.4], [-6.88, 5.59, 13.4], [3.2, 4.0, 14.17], [-5.49, 6.75, 14.17], [-7.78, 5.51, 15.16], [0.9, 2.76, 15.16], [0.0, 1.17, 15.93], [2.29, 3.92, 15.93], [3.2, 2.33, 16.69], [3.68, 5.08, 16.69], [1.39, 3.84, 17.69], [0.9, 1.1, 17.69], [0.0, 5.0, 18.46], [2.29, 2.25, 18.46], [-5.97, 6.16, 19.22], [3.68, 3.41, 19.22], [1.39, 2.18, 20.22], [0.9, 4.92, 20.22], [0.0, 3.33, 20.98], [-6.88, 6.08, 20.98], [3.18, 4.48, 21.75], [-5.47, 7.22, 21.74], [-7.76, 6.03, 22.77], [0.88, 3.28, 22.76], [0.01, 1.67, 23.52], [2.28, 4.42, 23.53], [3.17, 2.8, 24.23], [-5.45, 5.54, 24.2], [1.41, 4.33, 25.35], [0.84, 1.61, 25.36], [9.05, 5.45, 26.02], [2.39, 2.68, 26.01], [-6.06, 6.57, 26.7], [3.65, 3.87, 26.82], [-7.79, 5.0, 7.57], [0.91, 7.75, 7.58], [0.13, 6.22, 8.36], [2.16, 8.97, 8.36], [3.19, 7.33, 9.03], [-5.48, 4.58, 9.03], [1.39, 8.84, 10.15], [0.9, 6.09, 10.15], [-0.02, 9.99, 10.86], [2.31, 7.24, 10.86], [3.19, 5.65, 11.63], [3.69, 8.4, 11.63], [1.39, 7.18, 12.64], [0.9, 9.92, 12.64], [0.0, 8.34, 13.4], [2.29, 5.59, 13.4], [-5.97, 4.0, 14.17], [3.68, 6.75, 14.17], [1.39, 5.51, 15.16], [0.9, 8.26, 15.16], [0.0, 6.67, 15.93], [2.29, 9.42, 15.93], [3.2, 7.83, 16.69], [-5.49, 5.08, 16.69], [1.39, 9.34, 17.69], [0.9, 6.59, 17.69], [0.0, 10.5, 18.46], [2.29, 7.75, 18.46], [3.2, 6.16, 19.22], [-5.49, 3.41, 19.22], [1.39, 7.67, 20.22], [0.9, 10.42, 20.22], [0.0, 8.83, 20.98], [2.29, 6.08, 20.98], [-6.0, 4.47, 21.74], [3.7, 7.22, 21.75], [1.41, 6.02, 22.77], [0.88, 8.77, 22.77], [0.02, 7.16, 23.54], [-6.9, 4.42, 23.53], [3.16, 8.29, 24.23], [3.7, 5.54, 24.26], [1.42, 9.85, 25.37], [0.87, 7.09, 25.37], [-0.1, 5.42, 26.05], [2.4, 8.19, 26.05], [3.14, 6.63, 26.81], [-5.4, 3.85, 26.75], [-3.21, 5.0, 7.57], [-3.68, 2.26, 7.58], [4.72, 6.22, 8.36], [-2.42, 3.47, 8.36], [-1.4, 1.84, 9.03], [-0.9, 4.58, 9.03], [-3.2, 3.35, 10.15], [5.49, 6.09, 10.15], [-4.61, 4.5, 10.86], [-2.27, 1.75, 10.86], [7.78, 5.65, 11.63], [-0.9, 2.9, 11.63], [5.97, 7.18, 12.64], [-3.68, 4.43, 12.64], [-4.59, 2.84, 13.4], [6.88, 5.59, 13.4], [-1.39, 4.0, 14.17], [-0.9, 1.25, 14.17], [5.97, 5.51, 15.16], [-3.68, 2.76, 15.16], [4.59, 6.67, 15.93], [-2.29, 3.92, 15.93], [-1.39, 2.33, 16.69], [-0.9, 5.08, 16.69], [-3.2, 3.84, 17.69], [5.49, 6.59, 17.69], [-4.59, 5.0, 18.46], [-2.29, 2.25, 18.46], [7.78, 6.16, 19.22], [-0.9, 3.41, 19.22], [-3.2, 2.18, 20.22], [-3.68, 4.92, 20.22], [-4.59, 3.33, 20.98], [6.88, 6.08, 20.98], [-1.41, 4.48, 21.74], [-0.89, 1.73, 21.74], [5.99, 6.02, 22.77], [-3.71, 3.28, 22.77], [4.59, 7.16, 23.54], [-2.3, 4.42, 23.52], [-1.42, 2.8, 24.23], [8.29, 5.54, 24.22], [-3.15, 4.35, 25.34], [5.43, 7.1, 25.37], [4.46, 5.44, 26.08], [-2.21, 2.7, 26.02], [-1.5, 1.1, 26.72], [-0.88, 3.84, 26.8], [-0.86, 3.71, 42.79], [1.34, 2.9, 41.43], [0.91, 5.24, 40.09], [-0.79, 3.59, 37.47], [1.4, 2.79, 36.12], [0.97, 5.13, 34.77], [-0.75, 3.49, 32.18], [1.46, 2.7, 30.88], [1.02, 5.04, 29.48], [-4.79, 2.92, 42.79], [-2.59, 2.12, 41.43], [-3.02, 4.45, 40.09], [4.45, 8.3, 37.47], [-2.53, 2.0, 36.12], [-2.96, 4.35, 34.77], [4.5, 8.19, 32.17], [-2.48, 1.9, 30.84], [-2.93, 4.26, 29.48], [-3.48, 6.85, 42.79], [-1.28, 6.04, 41.43], [-1.71, 8.38, 40.09], [-3.41, 6.73, 37.47], [-1.22, 5.93, 36.12], [-1.65, 8.27, 34.77], [-3.37, 6.62, 32.22], [-1.18, 5.83, 30.87], [-1.63, 8.17, 29.57], [0.45, 7.63, 42.79], [2.65, 6.83, 41.43], [2.22, 9.16, 40.09], [0.52, 7.51, 37.47], [2.71, 6.71, 36.12], [2.28, 9.06, 34.77], [0.57, 7.4, 32.2], [2.75, 6.61, 30.85], [2.28, 8.94, 29.51], [-7.41, 6.06, 42.79], [-5.21, 5.26, 41.43], [-5.64, 7.59, 40.09], [-7.34, 5.94, 37.47], [-5.15, 5.14, 36.12], [-5.58, 7.49, 34.77], [-7.29, 5.86, 32.21], [-5.11, 5.04, 30.87], [-5.48, 7.4, 29.57], [3.07, 4.49, 42.79], [5.27, 3.69, 41.43], [4.84, 6.02, 40.09], [3.14, 4.37, 37.47], [5.33, 3.57, 36.12], [4.9, 5.92, 34.77], [3.17, 4.3, 32.23], [5.38, 3.48, 30.94], [4.97, 5.78, 29.51], [7.0, 5.28, 42.79], [0.03, 9.97, 41.43], [-0.4, 1.31, 40.09], [7.07, 5.16, 37.47], [0.09, 9.85, 36.12], [-0.34, 1.21, 34.77], [7.12, 5.09, 32.24], [0.13, 9.75, 30.92], [-0.23, 1.07, 29.52]], "largest_force_eV_per_A": 0.05}, "run_times": ["structure search with the learned potential PET-MAD and D3 (255 atoms): 378 s on 16 vCPUs (Intel Xeon).", "r²SCAN+rVV10 potentials and edges of a bulk crystal in our DFT code (6 atoms): 3 s on 16 vCPUs (AMD EPYC).", "HSE06 band edges of a bulk crystal in our DFT code (6 atoms): 5 s on 16 vCPUs (Intel Xeon).", "r²SCAN+rVV10 relaxation of a slab in our DFT code, 3 runs (63 to 255 atoms): 67 to 744 s each on 16 vCPUs (AMD EPYC).", "r²SCAN+rVV10 single point of a slab in our DFT code (255 atoms): 531 s on 60 vCPUs (Intel Xeon).", "r²SCAN+rVV10 single point of a slab in our DFT code, 2 runs (63 to 192 atoms): 138 to 323 s each on 16 vCPUs (AMD EPYC)."]}